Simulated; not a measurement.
{"series": "Reactions with HI in the gas: protolysis, by its H–I, at a precursor's Me-amd", "what_changes": "the precursor, which may be a fragment of one or the product of its earlier exchanges, and may never have been made", "about": "These values are gathered from the members' own records, and the series may have further members that aren't given here. A pair of members is compared in the methods that have both. The methods disagree on it if two put it in opposite orders, each by more than any stated margin, and it's otherwise too close to tell if one is within that margin. Signs are counted likewise. A percentage is null where the mean size is within the margin. Agreement between methods doesn't show that they're right.", "quantities": [{"quantity": "the reaction's enthalpy at 298 K, in kJ/mol", "methods_and_checks": ["Single points in def2-TZVPD in PySCF, on ωB97X-D3(BJ) structures (or in a few cases ωB97X-V's) that the learned potential OrbMol-v2 proposed, with harmonic thermal terms. Each is one reaction of free molecules in the gas, which was listed by rule, and the pair may react faster in another way. Against measurements on small molecules, ωB97M-V missed three of our five marks. Its reaction enthalpies are off by 7 kJ/mol on average (8%) in 27 cases with no transition metal, which passed, and by 20 (24%) in 14 with one, which missed. Its 16 rates of abstraction are off threefold on average, which passed. Its 12 other rates are off twentyfold, and their changes between like cases by 106%, which missed. The worst are its only two of transition metals: Ti(NMe2)4 with NH3 is ten million times too slow, for no known reason, and Fe(CO)4 with H2, which changes spin, 20,000 times too fast. Its 20 activation energies are off by 7 kJ/mol (42%), which missed. In that order CCSD(T), which lacks that Ti case, is off by 6%, 16%, elevenfold, eightfold and 21%. Four more cases have no calculated rate. Nearly all the rates are of silanes and germanes, and none is of Mo, W, Ru, Rh or Ir, nor of an exchange between centres, a silylation, an addition to an oxo or a transfer of O."], "members": [{"member": "Co(Me-amd)2 + HI → Co(Me-amd)I + HMe-amd (Me-amd is N,N'-dimethylacetamidinate, C4H9N2) (Co(Me-amd)2 as a quartet) (Co(Me-amd)I as a quartet)", "ωB97M-V": -54.2, "PW6B95-D3(BJ)": -56.3, "PBE0-D3(BJ)": -58.3, "r²SCAN-D4": -55.9}, {"member": "Cu(Me-amd) + HI → CuI + HMe-amd (Me-amd is N,N'-dimethylacetamidinate, C4H9N2)", "note": "Its own record has doubts.", "ωB97M-V": -119.0, "PW6B95-D3(BJ)": -120.8, "PBE0-D3(BJ)": -122.9, "r²SCAN-D4": -109.6}, {"member": "Ir(Me-amd)(CO)2 + HI → IrI(CO)2 + HMe-amd (Me-amd is N,N'-dimethylacetamidinate, C4H9N2)", "note": "Its own record has doubts.", "ωB97M-V": 47.7, "PW6B95-D3(BJ)": 40.7, "PBE0-D3(BJ)": 42.3, "r²SCAN-D4": 43.4}, {"member": "Ni(Me-amd)2 + HI → Ni(Me-amd)I + HMe-amd (Me-amd is N,N'-dimethylacetamidinate, C4H9N2) (Ni(Me-amd)I as a triplet)", "note": "Its own record has doubts.", "ωB97M-V": -45.5, "PW6B95-D3(BJ)": -46.1, "PBE0-D3(BJ)": -54.9, "r²SCAN-D4": -36.0}, {"member": "Rh(Me-amd)(CO)2 + HI → RhI(CO)2 + HMe-amd (Me-amd is N,N'-dimethylacetamidinate, C4H9N2)", "note": "Its own record has doubts.", "ωB97M-V": 15.9, "PW6B95-D3(BJ)": 10.1, "PBE0-D3(BJ)": 11.7, "r²SCAN-D4": 23.8}, {"member": "Ru(Me-amd)2(CO)2 + HI → Ru(Me-amd)I(CO)2 + HMe-amd (Me-amd is N,N'-dimethylacetamidinate, C4H9N2)", "note": "Its own record has doubts.", "ωB97M-V": -6.5, "PW6B95-D3(BJ)": -12.5, "PBE0-D3(BJ)": -13.8, "r²SCAN-D4": -8.1}, {"member": "Sc(Me-amd)3 + HI → Sc(Me-amd)2I + HMe-amd (Me-amd is N,N'-dimethylacetamidinate, C4H9N2)", "ωB97M-V": -40.4, "PW6B95-D3(BJ)": -47.0, "PBE0-D3(BJ)": -50.5, "r²SCAN-D4": -44.4}, {"member": "Sc(Me-amd)Cp2 + HI → ScCp2I + HMe-amd (Me-amd is N,N'-dimethylacetamidinate, C4H9N2) (Cp is cyclopentadienyl, C5H5)", "note": "Its own record has doubts.", "ωB97M-V": -14.6, "PW6B95-D3(BJ)": -20.4, "PBE0-D3(BJ)": -23.0, "r²SCAN-D4": -13.4}], "agreement": {"margin": 4.0, "all methods": {"on_each_member's_sign": {"agree": 8, "disagree": 0}, "on_each_pair's_order": {"agree": 26, "disagree": 1, "too_close_to_tell": 1}}, "PW6B95-D3(BJ) against ωB97M-V": {"on_each_member's_sign": {"agree": 8, "disagree": 0}, "on_each_pair's_order": {"agree": 27, "disagree": 0, "too_close_to_tell": 1}, "mean_difference": -4.46, "mean_absolute_difference_as_percent_of_the_mean_size": 10.4, "mean_absolute_difference_in_changes_between_members_as_percent_of_their_mean_size": 4.8}, "PBE0-D3(BJ) against ωB97M-V": {"on_each_member's_sign": {"agree": 8, "disagree": 0}, "on_each_pair's_order": {"agree": 27, "disagree": 0, "too_close_to_tell": 1}, "mean_difference": -6.6, "mean_absolute_difference_as_percent_of_the_mean_size": 15.4, "mean_absolute_difference_in_changes_between_members_as_percent_of_their_mean_size": 5.1}, "r²SCAN-D4 against ωB97M-V": {"on_each_member's_sign": {"agree": 8, "disagree": 0}, "on_each_pair's_order": {"agree": 27, "disagree": 1}, "mean_difference": 2.05, "mean_absolute_difference_as_percent_of_the_mean_size": 11.5, "mean_absolute_difference_in_changes_between_members_as_percent_of_their_mean_size": 11.8}}}, {"quantity": "the enthalpy of the fastest path's highest saddle over the free reactants at 298 K, in kJ/mol", "methods_and_checks": ["Single points in def2-TZVPD in PySCF, on ωB97X-D3(BJ) structures (or in a few cases ωB97X-V's) that the learned potential OrbMol-v2 proposed, with harmonic thermal terms. Each is one reaction of free molecules in the gas, which was listed by rule, and the pair may react faster in another way. Against measurements on small molecules, ωB97M-V missed three of our five marks. Its reaction enthalpies are off by 7 kJ/mol on average (8%) in 27 cases with no transition metal, which passed, and by 20 (24%) in 14 with one, which missed. Its 16 rates of abstraction are off threefold on average, which passed. Its 12 other rates are off twentyfold, and their changes between like cases by 106%, which missed. The worst are its only two of transition metals: Ti(NMe2)4 with NH3 is ten million times too slow, for no known reason, and Fe(CO)4 with H2, which changes spin, 20,000 times too fast. Its 20 activation energies are off by 7 kJ/mol (42%), which missed. In that order CCSD(T), which lacks that Ti case, is off by 6%, 16%, elevenfold, eightfold and 21%. Four more cases have no calculated rate. Nearly all the rates are of silanes and germanes, and none is of Mo, W, Ru, Rh or Ir, nor of an exchange between centres, a silylation, an addition to an oxo or a transfer of O."], "members": [{"member": "Ir(Me-amd)(CO)2 + HI → IrI(CO)2 + HMe-amd (Me-amd is N,N'-dimethylacetamidinate, C4H9N2)", "note": "Its own record has doubts.", "ωB97M-V": -21.5, "PW6B95-D3(BJ)": -20.6, "PBE0-D3(BJ)": -32.6, "r²SCAN-D4": -32.6}, {"member": "Ru(Me-amd)2(CO)2 + HI → Ru(Me-amd)I(CO)2 + HMe-amd (Me-amd is N,N'-dimethylacetamidinate, C4H9N2)", "note": "Its own record has doubts.", "ωB97M-V": -44.9, "PW6B95-D3(BJ)": -43.5, "PBE0-D3(BJ)": -52.6, "r²SCAN-D4": -47.0}, {"member": "Sc(Me-amd)Cp2 + HI → ScCp2I + HMe-amd (Me-amd is N,N'-dimethylacetamidinate, C4H9N2) (Cp is cyclopentadienyl, C5H5)", "note": "Its own record has doubts.", "ωB97M-V": -10.6, "PW6B95-D3(BJ)": -12.1, "PBE0-D3(BJ)": -10.5, "r²SCAN-D4": -7.0}], "agreement": {"margin": 4.0, "all methods": {"on_each_member's_sign": {"agree": 3, "disagree": 0}, "on_each_pair's_order": {"agree": 3, "disagree": 0}}, "PW6B95-D3(BJ) against ωB97M-V": {"on_each_member's_sign": {"agree": 3, "disagree": 0}, "on_each_pair's_order": {"agree": 3, "disagree": 0}, "mean_difference": 0.267, "mean_absolute_difference_as_percent_of_the_mean_size": 4.9, "mean_absolute_difference_in_changes_between_members_as_percent_of_their_mean_size": 8.5}, "PBE0-D3(BJ) against ωB97M-V": {"on_each_member's_sign": {"agree": 3, "disagree": 0}, "on_each_pair's_order": {"agree": 3, "disagree": 0}, "mean_difference": -6.23, "mean_absolute_difference_as_percent_of_the_mean_size": 24.5, "mean_absolute_difference_in_changes_between_members_as_percent_of_their_mean_size": 32.7}, "r²SCAN-D4 against ωB97M-V": {"on_each_member's_sign": {"agree": 3, "disagree": 0}, "on_each_pair's_order": {"agree": 3, "disagree": 0}, "mean_difference": -3.2, "mean_absolute_difference_as_percent_of_the_mean_size": 21.8, "mean_absolute_difference_in_changes_between_members_as_percent_of_their_mean_size": 42.9}}}]}